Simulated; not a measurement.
{"material": "amorphous Sb₁₈Si₁₀Se₇₂", "family": "chalcogenide glasses", "design": {"Ge": 0, "As": 0, "Sb": 18, "Si": 10, "Ga": 0, "chalcogens": {"Se": 100}}, "nominal_atomic_percent": {"Sb": 18, "Si": 10, "Se": 72.0}, "method": "One small cell of this glass. Two learned potentials were used, both NEPs fitted to r²SCAN-D3. The second is the first, fitted further with 1,739 structures of Sb with S, Se or Te. The second quenched this cell from the melt, at the density of its own larger glasses. The first's quench, which is also among the runs, only gave the glass's own record its density. r²SCAN-D3 in the DFT code relaxed the atoms without spin, with the volume held, and HSE06 was run on the result. A gap lies between a cell's highest filled and lowest empty levels at Γ. The gap without tail states leaves about four orbitals per hundred atoms out of each band. The formation energy is from the elements' crystals, with no correction. The quench is many orders of magnitude faster than any real melt's, and the glass has no hydrogen or pores, so a deposited film may be denser or lighter. This composition may crystallise or unmix when it is really melted. The potentials' structures are approximate, which can leave the gaps a little too narrow, and the second's haven't been compared with measurements. No glass with Sb and without Ge was compared with measurements.", "check_against_measurements": "None of these values has been checked against measurements.", "atoms_in_the_cell": {"Sb": 14, "Se": 57, "Si": 8}, "shows_crystalline_order": false, "formation_energy_ev_per_atom": -0.194, "r2scan_gap_ev": null, "r2scan_gap_without_tail_states_ev": 1.804, "hse06_gap_ev": null, "hse06_gap_without_tail_states_ev": 2.33, "relaxation": {"converged": true, "largest_force_left_ev_per_angstrom": 0.03}, "structure_from_the_learned_potential": {"cubic_cell_side_angstrom": 13.491, "positions_angstrom": {"Sb": [[10.031, 3.017, 10.258], [0.433, 0.037, 3.517], [4.068, 12.77, 12.1], [7.411, 7.764, 12.264], [0.612, 10.583, 0.67], [2.591, 6.467, 3.62], [11.09, 12.443, 12.542], [4.012, 9.761, 8.198], [9.837, 11.055, 2.123], [6.366, 4.587, 1.56], [11.586, 5.446, 3.253], [8.63, 12.708, 7.364], [1.934, 4.75, 0.144], [12.646, 12.766, 7.771]], "Se": [[13.288, 1.682, 6.902], [8.595, 7.039, 1.004], [12.104, 10.196, 10.096], [3.308, 1.791, 11.867], [8.106, 2.992, 2.741], [0.102, 3.066, 0.964], [10.709, 6.639, 0.054], [1.087, 6.457, 8.154], [1.801, 13.072, 5.751], [7.267, 10.481, 1.662], [4.696, 2.356, 8.526], [4.99, 3.527, 4.996], [1.428, 8.441, 4.831], [8.578, 9.253, 5.029], [9.889, 13.451, 1.128], [10.378, 4.36, 12.871], [3.62, 11.654, 5.248], [4.085, 8.584, 0.739], [1.429, 9.851, 7.939], [10.426, 0.081, 9.053], [0.932, 12.975, 9.736], [5.518, 12.624, 9.917], [3.006, 11.381, 1.571], [2.629, 0.137, 2.08], [7.973, 2.538, 6.509], [11.854, 8.32, 6.807], [10.544, 1.199, 4.471], [10.912, 10.008, 13.483], [10.33, 6.969, 9.789], [13.108, 11.13, 3.18], [2.132, 9.888, 11.635], [12.37, 7.876, 10.496], [0.4, 5.33, 11.6], [6.422, 0.115, 3.982], [4.629, 7.99, 2.933], [10.915, 4.942, 8.735], [5.35, 13.024, 6.002], [10.396, 12.508, 5.376], [7.162, 10.312, 12.839], [6.651, 3.624, 12.62], [11.178, 2.539, 6.319], [2.814, 5.018, 7.391], [5.995, 0.11, 0.131], [9.646, 5.723, 4.995], [12.351, 2.079, 11.006], [11.637, 8.066, 3.191], [6.512, 5.53, 7.918], [7.991, 8.793, 7.261], [13.384, 5.039, 5.137], [9.074, 10.395, 8.535], [5.024, 6.816, 12.975], [4.193, 7.683, 9.756], [6.384, 1.294, 9.809], [4.555, 8.152, 6.216], [0.0, 12.965, 13.373], [1.023, 6.735, 1.56], [4.305, 2.966, 1.775]], "Si": [[5.063, 2.14, 13.274], [5.993, 3.5, 7.043], [0.872, 10.714, 9.99], [6.859, 2.295, 4.517], [4.468, 6.551, 7.813], [10.403, 7.859, 5.09], [12.578, 3.749, 12.538], [0.177, 7.073, 6.119]]}}, "structure_relaxed_by_dft": {"cubic_cell_side_angstrom": 13.491, "positions_angstrom": {"Sb": [[9.823, 2.757, 10.338], [0.821, 0.249, 3.28], [3.843, 12.876, 12.01], [7.154, 7.992, 12.351], [0.72, 10.619, 1.13], [2.631, 5.782, 3.725], [11.561, 12.66, 12.439], [3.603, 9.488, 9.424], [9.723, 11.759, 1.922], [6.259, 4.694, 1.371], [12.038, 5.715, 2.575], [8.553, 12.967, 7.449], [1.992, 4.987, 13.217], [13.451, 12.758, 7.42]], "Se": [[13.419, 1.9, 7.203], [8.441, 7.365, 1.044], [11.66, 10.218, 9.828], [3.067, 1.859, 11.612], [7.784, 2.749, 2.454], [0.429, 3.171, 0.789], [10.414, 6.62, 0.001], [0.944, 5.698, 7.985], [2.059, 0.107, 5.936], [7.28, 11.012, 1.273], [4.813, 2.685, 8.751], [4.761, 3.07, 4.95], [1.773, 7.895, 4.968], [9.159, 9.374, 4.57], [9.947, 0.457, 0.504], [10.201, 4.211, 13.344], [3.509, 11.725, 5.648], [5.563, 8.37, 2.403], [1.348, 9.517, 8.127], [10.213, 0.319, 9.277], [0.741, 12.684, 9.933], [5.128, 12.604, 9.669], [3.257, 11.11, 1.717], [3.187, 13.401, 2.267], [7.927, 2.604, 6.265], [11.811, 7.704, 6.667], [10.787, 1.048, 4.641], [10.992, 10.367, 0.181], [9.588, 6.68, 9.522], [13.478, 11.377, 3.602], [1.578, 9.496, 11.747], [10.88, 8.159, 10.832], [13.284, 5.753, 11.872], [6.546, 13.324, 4.014], [5.307, 6.443, 3.718], [10.695, 4.722, 8.723], [5.573, 12.669, 6.103], [10.469, 12.449, 5.697], [7.29, 10.604, 12.468], [6.303, 3.954, 12.27], [11.268, 2.45, 6.436], [3.049, 5.086, 7.121], [5.852, 0.387, 13.31], [9.812, 5.664, 4.018], [12.202, 2.123, 11.247], [12.095, 8.265, 3.019], [6.522, 5.657, 7.333], [7.733, 9.326, 6.466], [13.404, 4.768, 4.656], [8.792, 10.455, 8.225], [4.91, 7.755, 0.196], [4.004, 6.996, 10.157], [6.337, 1.115, 9.654], [4.696, 8.701, 7.098], [0.387, 13.055, 0.227], [1.666, 6.848, 1.524], [4.033, 3.277, 1.464]], "Si": [[4.839, 2.374, 12.941], [5.927, 3.485, 6.91], [0.463, 10.372, 10.044], [6.735, 2.093, 4.338], [4.557, 6.642, 7.971], [10.658, 7.669, 4.666], [12.412, 3.862, 12.705], [0.201, 6.6, 5.988]]}}, "notes_on_the_results": {"why_null": "Values of r2scan_gap_ev and hse06_gap_ev that aren't known to be sound are left out."}, "run_times": ["the first learned potential's quench at 0.5 K/ps in LAMMPS, 4 melts to a run, 4 runs (400 atoms): 5,841 to 5,943 s each on 4 vCPUs (AMD EPYC).", "the second learned potential's quench at 0.5 K/ps in LAMMPS, 16 melts to a run: 5,404 s on 16 vCPUs (AMD EPYC).", "the second learned potential's quench of small cells in LAMMPS, 6 cells to a run: 95 s on 8 vCPUs (Intel Xeon).", "r²SCAN-D3 relaxation of the atoms in the DFT code, 6 cells to a run: 582 s on 16 vCPUs (Intel Xeon).", "HSE06 single point, 6 cells to a run: 268 s on 16 vCPUs (Intel Xeon).", "r²SCAN-D3 single point, 6 cells to a run: 45 s on 16 vCPUs (AMD EPYC)."]}